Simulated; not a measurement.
{"property": "segregation of a dopant, solute or vacancy to a planar fault", "host": "AlSb", "host_structure": "zinc-blende", "fault": "intrinsic stacking fault on (1 1 1)", "guest": "interstitial Na, at a charge of +1", "series": ["Interstitials at the intrinsic stacking fault on (1 1 1) in zinc-blende AlSb"], "definition": "A segregation energy is that of the cell with the guest at a site, less that with it at the reference, 12.9 Å from the fault's middle. A negative one means that the fault binds the guest. The cell has a uniform background of opposite charge, and no free carriers. The record is for this charge alone, which needn't be the stable one. The fault is polar: in r²SCAN an electron's potential energy steps by +0.005 eV across it, as the height rises towards the cation face. So a positive guest lies 0.005 eV higher anywhere below the fault, until free carriers screen the step. Its energies are shifted to count from the crystal on the other side, with the repeated cell's own field taken out. Every method takes r²SCAN's step, so they agree more than they otherwise would. ", "method": "r²SCAN in VASP 6.6.1, with plane waves and PAW, in a fixed periodic cell of 192 sites, in which the faults lie 29 Å apart and the guest 15.1 Å from its images. The learned potential PET-MAD, which knows no charge, relaxed 24 starts, in the empty spheres and bonds near the fault and far from it. r²SCAN relaxed every atom from 17 starts, among them the potential's lowest forms, shaken and without symmetry. It took the PAW files Sb_GW, Al and Na_pv, and our own optimiser moved the atoms. Any Bader charges are critic2's, on VASP's grid, and any moments are within the PAW spheres. The plane waves had a cutoff of 350 eV, with Gaussian smearing of 0.01 eV, and energies are taken to zero width. The k-mesh was 2×2×1, shifted off Γ. Each final structure was run with and without spin, unless it had closed shells and a gap of over 0.4 eV, and the lower state kept. HSE06 and PBEsol repeated the main sites as single points on r²SCAN's structures, at 350 and 350 eV. The structures were scaled by 0.998 for PBEsol, which brings the pure host to that functional's own volume. HSE06 began from r²SCAN's spin, at the one k-point (¼, ¼, ¼) and with a coarser grid for the orbitals, and its energies add r²SCAN's change from those to its own mesh and grid. There is no spin–orbit coupling, and no vibration or temperature. Neighbours are listed out to 3.26 Å, or to 1.22 times the nearest one's distance if that is more. The clean fault's and the perfect crystal's values are from smaller cells, with their own meshes and cutoffs. VASP's warning BRMIX is harmless where it comes from starting a charged cell with neutral atoms' densities.", "known_errors": "No segregation energy has been checked against a measurement. Wider or longer cells moved ten guests' energies by 0.003 eV (3%) on average, and at most by 0.019. A search with about three times the starts, and harder shakes, changed one of 32 cases drawn at random by over 0.01 eV: an interstitial H, by 0.08. None of those guests had a lone pair. Any checks and tests that are quoted were made in another program, our DFT code, on like cells. On 33 cases in semiconductors, the two programs' segregation energies differed on average by 0.005 eV (2%) in r²SCAN and 0.004 (2%) in HSE06, and at most by 0.04 of 1.5 eV.", "segregation_energy_on_the_lowest_site_found_in_the_fault's_own_layers_eV": {"r2SCAN": -0.306, "HSE06": -0.295, "PBEsol": -0.298}, "agreement": "The methods agree on the sign. They span 0.011, or 4% of their mean size.", "sites": [{"height_ang": 1.68, "segregation_energy_eV": {"r2SCAN": -0.306, "HSE06": -0.295, "PBEsol": -0.298}, "r2SCAN": {"neighbours_ang": "3 Al at 2.946, 2 Sb at 2.984, 1 Sb at 2.987, 3 Sb at 3.297, 3 Al at 3.470", "bader_charge_e": 0.8, "gap_on_a_mesh_that_misses_the_band_edges_eV": 1.56}}, {"height_ang": 4.92, "segregation_energy_eV": {"r2SCAN": -0.013}, "r2SCAN": {"neighbours_ang": "1 Al at 2.833, 3 Al at 2.841, 3 Sb at 3.109, 3 Sb at 3.116", "bader_charge_e": 0.8, "gap_on_a_mesh_that_misses_the_band_edges_eV": 1.57}}, {"height_ang": -4.93, "segregation_energy_eV": {"r2SCAN": 0.17}, "r2SCAN": {"neighbours_ang": "1 Sb at 2.798, 2 Sb at 2.806, 1 Sb at 2.810, 2 Al at 3.144, 2 Al at 3.152, 2 Al at 3.160", "bader_charge_e": 0.8, "gap_on_a_mesh_that_misses_the_band_edges_eV": 1.57}}, {"height_ang": -5.81, "segregation_energy_eV": {"r2SCAN": -0.004}, "r2SCAN": {"neighbours_ang": "2 Al at 2.837, 2 Al at 2.842, 1 Sb at 3.101, 4 Sb at 3.111, 1 Sb at 3.124", "bader_charge_e": 0.8, "gap_on_a_mesh_that_misses_the_band_edges_eV": 1.58}}, {"height_ang": 12.06, "segregation_energy_eV": {"r2SCAN": 0.0}, "r2SCAN": {"neighbours_ang": "2 Al at 2.836, 2 Al at 2.841, 4 Sb at 3.110, 2 Sb at 3.115", "bader_charge_e": 0.8, "gap_on_a_mesh_that_misses_the_band_edges_eV": 1.56}}, {"height_ang": -12.07, "segregation_energy_eV": {"r2SCAN": 0.181}, "r2SCAN": {"neighbours_ang": "3 Sb at 2.803, 1 Sb at 2.809, 1 Al at 3.144, 2 Al at 3.149, 2 Al at 3.154, 1 Al at 3.159", "bader_charge_e": 0.8, "gap_on_a_mesh_that_misses_the_band_edges_eV": 1.57}}, {"height_ang": -12.95, "role": "the reference", "stands_at_eV": 0.005, "r2SCAN": {"neighbours_ang": "1 Al at 2.833, 3 Al at 2.840, 2 Sb at 3.107, 3 Sb at 3.114, 1 Sb at 3.118", "bader_charge_e": 0.8, "gap_on_a_mesh_that_misses_the_band_edges_eV": 1.57}}], "clean_fault_r2SCAN": {"energy_mJ_per_m2": 29.4, "expansion_along_the_normal_ang": 0.032, "volume_for_each_site_ang3": 29.55}, "perfect_crystal_r2SCAN": {"space_group": "F-43m (216)", "unstrained_cell_to_which_the_indices_refer": {"a_ang": 6.181, "b_ang": 6.181, "c_ang": 6.181, "alpha": 90.0, "beta": 90.0, "gamma": 90.0}, "bulk_modulus_at_fixed_shape_and_sites_GPa": 56, "unstrained_gap_on_its_own_denser_mesh_eV": 1.49}, "structures_r2SCAN": {"about": "The atoms are those nearest the guest, in Å from it, with z along the fault's normal.", "cell_ang": [[13.112, -7.57, 0.0], [0.0, 15.14, 0.0], [0.0, 0.0, 28.58]], "at_a_height_of_1.68_ang": ["Na 0.000 0.000 0.000", "Al -2.297 -1.326 -1.277", "Al 2.301 -1.325 -1.276", "Al 0.003 2.656 -1.276", "Sb -2.246 -1.296 1.472", "Sb 2.252 -1.296 1.472", "Sb 0.003 2.599 1.472", "Sb 0.003 -2.518 -2.126", "Sb -2.180 1.262 -2.126", "Sb 2.185 1.262 -2.126", "Al -2.199 1.274 2.362", "Al 0.004 -2.541 2.361", "Al 2.206 1.274 2.361"], "at_the_reference": ["Na 0.000 0.000 0.000", "Al 0.004 -2.669 -0.948", "Al -2.313 1.345 -0.948", "Al 0.003 0.008 2.841", "Al 2.318 1.344 -0.947", "Sb 0.004 -2.534 1.796", "Sb -2.194 -1.262 -1.803", "Sb -2.197 1.278 1.795", "Sb 2.201 -1.262 -1.803", "Sb 2.203 1.278 1.795", "Sb 0.003 2.545 -1.802"]}, "run_times": ["r²SCAN relaxation of the perfect crystal, in VASP (2 atoms): 139 s on 16 vCPUs (AMD EPYC).", "r²SCAN relaxation of a fault, with single points of it and of the perfect crystal, in VASP, 2 runs (16 to 28 atoms): 606 to 911 s each on 32 vCPUs (AMD EPYC, Intel Xeon).", "a search of a guest's sites and forms on the learned potential PET-MAD (192 atoms): 158 s on 16 vCPUs (AMD EPYC).", "r²SCAN runs of the wide cell without a guest, in VASP, 2 runs (192 atoms): 1,030 to 4,555 s each on 32 vCPUs (AMD EPYC, Intel Xeon).", "r²SCAN relaxation and single point of a guest at one site, in VASP, 17 runs (193 atoms): 2,062 to 17,985 s each on 32 vCPUs (AMD EPYC, Intel Xeon).", "HSE06 single points on r²SCAN's structures, in VASP, 2 runs (193 atoms): 2,799 to 10,531 s each on 32 vCPUs (AMD EPYC, Intel Xeon).", "PBEsol search for the perfect crystal's volume, in VASP (2 atoms): 26 s on 16 vCPUs (AMD EPYC).", "PBEsol single points on r²SCAN's structures, in VASP, 2 runs (193 atoms): 351 to 417 s each on 32 vCPUs (Intel Xeon)."]}